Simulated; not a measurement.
{"material": "amorphous Mg₅₉Si₄₁ oxynitride with 12% N", "family": "silicate, aluminate and oxynitride glasses", "design": {"Al": 0, "Mg": 59, "Sr": 0, "La": 0, "Y": 0, "Sc": 0, "Ta": 0, "Ti": 0, "nitrogen": 12}, "nominal_atomic_percent": {"Mg": 25.32, "Si": 17.59, "O": 50.23, "N": 6.85}, "method": "One small cell of this glass, which a learned potential quenched from the melt. r²SCAN in the DFT code relaxed the atoms without spin, in a cell whose volume the potential had set, and HSE06 was run on the result. A gap lies between a cell's highest filled and lowest empty levels at Γ, so tail and defect states count. The formation energy is from the elements' crystals and O₂ and N₂ molecules, with no correction. The quench is many orders of magnitude faster than any real melt's, and the glass has no hydrogen or pores, so a deposited film may be denser or lighter. This composition may crystallise, unmix or lose nitrogen when it is really melted.", "check_against_measurements": "None of these values has been checked against measurements.", "atoms_in_the_cell": {"Mg": 20, "N": 4, "O": 40, "Si": 13}, "shows_crystalline_order": false, "formation_energy_ev_per_atom": -2.724, "r2scan_gap_ev": 3.434, "hse06_gap_ev": 4.365, "relaxation": {"converged": true, "steps": 6, "energy_change_ev": -0.088, "largest_force_left_ev_per_angstrom": 0.047}, "structure_from_the_learned_potential": {"cubic_cell_side_angstrom": 9.716, "positions_angstrom": {"Mg": [[0.635, 1.905, 5.386], [8.323, 5.935, 4.987], [8.911, 8.787, 3.257], [6.006, 0.038, 1.436], [9.281, 1.783, 1.141], [5.709, 7.4, 7.313], [4.389, 0.383, 7.16], [2.557, 2.147, 2.722], [7.361, 0.428, 6.058], [6.342, 3.256, 6.344], [2.991, 7.041, 6.999], [6.002, 6.776, 0.58], [2.916, 3.012, 6.741], [8.456, 7.335, 7.269], [7.847, 4.945, 9.114], [6.103, 8.201, 4.387], [1.817, 8.92, 1.893], [1.308, 5.932, 0.203], [7.243, 4.036, 3.107], [4.801, 3.334, 0.143]], "N": [[4.098, 8.347, 8.119], [9.306, 6.81, 0.938], [8.377, 1.499, 9.064], [9.177, 4.991, 3.264]], "O": [[7.169, 2.169, 4.918], [9.232, 8.675, 8.563], [4.635, 6.452, 5.934], [6.531, 3.525, 8.465], [8.826, 5.301, 6.858], [1.455, 3.186, 3.954], [5.772, 1.569, 0.267], [4.06, 3.204, 2.092], [0.936, 7.892, 3.264], [1.027, 3.411, 6.725], [3.084, 0.279, 0.462], [7.701, 7.157, 3.32], [9.541, 7.461, 5.557], [2.366, 8.249, 5.432], [7.773, 2.362, 2.308], [2.094, 5.054, 2.165], [2.732, 0.305, 3.373], [6.898, 0.044, 3.325], [9.616, 9.479, 1.377], [6.145, 1.311, 7.333], [9.272, 0.908, 3.932], [7.039, 8.209, 6.118], [4.428, 5.302, 0.742], [1.269, 0.908, 8.444], [4.683, 9.387, 5.2], [7.18, 5.275, 1.488], [7.264, 8.512, 0.708], [3.351, 2.49, 8.661], [4.768, 8.237, 1.163], [1.502, 2.172, 1.046], [9.2, 0.733, 6.57], [4.456, 3.805, 5.839], [6.92, 6.55, 8.509], [2.713, 1.153, 5.923], [6.555, 4.877, 4.871], [2.314, 7.604, 0.457], [1.68, 5.767, 4.669], [1.69, 5.822, 7.767], [4.377, 5.43, 3.516], [0.059, 4.433, 9.11]], "Si": [[1.176, 7.332, 4.727], [8.435, 6.131, 2.196], [6.792, 1.896, 8.772], [2.298, 1.555, 9.5], [8.829, 8.342, 0.456], [3.629, 8.44, 0.01], [9.43, 0.601, 8.141], [1.105, 4.702, 3.522], [7.764, 1.42, 3.617], [0.491, 4.702, 7.547], [3.128, 9.66, 4.883], [4.925, 5.147, 5.038], [3.761, 4.806, 2.13]]}}, "structure_relaxed_by_dft": {"cubic_cell_side_angstrom": 9.716, "positions_angstrom": {"Mg": [[0.629, 1.898, 5.387], [8.322, 5.92, 5.003], [8.91, 8.785, 3.235], [6.018, 0.035, 1.422], [9.286, 1.837, 1.104], [5.702, 7.39, 7.303], [4.374, 0.384, 7.183], [2.555, 2.154, 2.708], [7.364, 0.402, 6.104], [6.325, 3.238, 6.348], [2.968, 7.061, 7.021], [6.02, 6.797, 0.559], [2.897, 3.011, 6.741], [8.455, 7.32, 7.288], [7.846, 4.938, 9.067], [6.127, 8.211, 4.355], [1.782, 8.907, 1.892], [1.297, 5.94, 0.22], [7.218, 4.063, 3.086], [4.796, 3.338, 0.136]], "N": [[4.111, 8.348, 8.146], [9.307, 6.834, 0.93], [8.384, 1.526, 9.031], [9.187, 5.011, 3.261]], "O": [[7.18, 2.137, 4.937], [9.226, 8.681, 8.555], [4.61, 6.435, 5.945], [6.504, 3.526, 8.465], [8.815, 5.278, 6.888], [1.465, 3.191, 3.958], [5.788, 1.589, 0.283], [4.073, 3.203, 2.097], [0.924, 7.888, 3.268], [1.009, 3.397, 6.727], [3.091, 0.29, 0.497], [7.683, 7.153, 3.318], [9.54, 7.431, 5.568], [2.354, 8.25, 5.434], [7.793, 2.386, 2.328], [2.107, 5.045, 2.16], [2.702, 0.313, 3.373], [6.925, 0.055, 3.294], [9.605, 9.513, 1.364], [6.135, 1.308, 7.344], [9.278, 0.9, 3.938], [7.032, 8.194, 6.106], [4.434, 5.305, 0.742], [1.28, 0.897, 8.447], [4.691, 9.372, 5.171], [7.18, 5.292, 1.49], [7.263, 8.528, 0.677], [3.357, 2.464, 8.651], [4.77, 8.238, 1.192], [1.512, 2.2, 1.034], [9.219, 0.713, 6.559], [4.441, 3.787, 5.83], [6.915, 6.54, 8.495], [2.744, 1.147, 5.926], [6.546, 4.863, 4.886], [2.326, 7.602, 0.478], [1.696, 5.772, 4.668], [1.686, 5.804, 7.778], [4.397, 5.417, 3.511], [0.058, 4.421, 9.127]], "Si": [[1.168, 7.331, 4.725], [8.442, 6.144, 2.182], [6.791, 1.905, 8.774], [2.302, 1.545, 9.505], [8.831, 8.366, 0.448], [3.633, 8.444, 0.032], [9.438, 0.601, 8.133], [1.119, 4.712, 3.515], [7.782, 1.425, 3.619], [0.485, 4.684, 7.566], [3.131, 9.655, 4.877], [4.911, 5.138, 5.046], [3.769, 4.802, 2.123]]}}, "run_times": ["a learned potential's quench at 7 K/ps in LAMMPS, 4 melts to a run, 4 runs (399 to 403 atoms): 3,781 to 5,409 s each on 4 vCPUs (AMD EPYC).", "a learned potential's quench of 6 small cells in LAMMPS (79 atoms): 324 s on 4 vCPUs (AMD EPYC).", "r²SCAN relaxation, 6 runs (77 to 84 atoms): 18 to 43 s each on 16 vCPUs (AMD EPYC, Intel Xeon).", "r²SCAN single point, 6 runs (77 to 84 atoms): 7 to 10 s each on 16 vCPUs (AMD EPYC, Intel Xeon).", "HSE06 single point, 6 runs (77 to 84 atoms): 13 to 25 s each on 16 vCPUs (AMD EPYC)."]}